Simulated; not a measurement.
{"series": "added HX (0.9 per nm²), on bare amorphous InGaZnO₄", "what_changes": "the halogen X", "about": "These values are gathered from the members' own records, and the series may have further members that aren't given here. A pair of members is compared in the methods that have both. The methods disagree on it if two put it in opposite orders, each by more than any stated margin, and it's otherwise too close to tell if one is within that margin. Signs are counted likewise. A percentage is null where the mean size is within the margin. Agreement between methods doesn't show that they're right.", "quantities": [{"quantity": "the mean energy of HX(g) → HX(surface, split or whole), in eV", "methods_and_checks": ["r²SCAN+rVV10, on the lowest structures that a search on learned potentials and DFT's relaxations found. A mean or a change counts from the starting surface. RPBE, rev-vdW-DF2 and HSE06 are single points on the r²SCAN+rVV10 structures and lattice, and of those only rev-vdW-DF2 has dispersion. The cell keeps the untreated lattice, so a modified layer can be strained. Energies have no zero-point, thermal or spin–orbit terms, and none is a barrier. These values haven't been checked against measurements."], "members": [{"member": "F", "note": "Back bonds broken in the cell: 0. Added atoms that lie beneath a neighbour, other than H on N, O or a halogen: 1. Still whole: 0 of the 1 HF.", "r²SCAN+rVV10": -2.03, "RPBE": -0.96, "rev-vdW-DF2": -1.64, "HSE06": -1.51}, {"member": "Cl", "note": "The added atoms lie on the surface, and break none of its back bonds. Still whole: 0 of the 1 HCl.", "r²SCAN+rVV10": -2.62, "RPBE": -1.84, "rev-vdW-DF2": -2.29, "HSE06": -2.36}, {"member": "Br", "note": "The added atoms lie on the surface, and break none of its back bonds. Still whole: 0 of the 1 HBr.", "r²SCAN+rVV10": -2.83, "RPBE": -2.0, "rev-vdW-DF2": -2.48, "HSE06": -2.55}], "agreement": {"margin": 0.03, "all methods": {"on_each_member's_sign": {"agree": 3, "disagree": 0}, "on_each_pair's_order": {"agree": 3, "disagree": 0}}, "RPBE against r²SCAN+rVV10": {"on_each_member's_sign": {"agree": 3, "disagree": 0}, "on_each_pair's_order": {"agree": 3, "disagree": 0}, "mean_difference": 0.893, "mean_absolute_difference_as_percent_of_the_mean_size": 35.8, "mean_absolute_difference_in_changes_between_members_as_percent_of_their_mean_size": 36.2}, "rev-vdW-DF2 against r²SCAN+rVV10": {"on_each_member's_sign": {"agree": 3, "disagree": 0}, "on_each_pair's_order": {"agree": 3, "disagree": 0}, "mean_difference": 0.357, "mean_absolute_difference_as_percent_of_the_mean_size": 14.3, "mean_absolute_difference_in_changes_between_members_as_percent_of_their_mean_size": 7.5}, "HSE06 against r²SCAN+rVV10": {"on_each_member's_sign": {"agree": 3, "disagree": 0}, "on_each_pair's_order": {"agree": 3, "disagree": 0}, "mean_difference": 0.353, "mean_absolute_difference_as_percent_of_the_mean_size": 14.2, "mean_absolute_difference_in_changes_between_members_as_percent_of_their_mean_size": 32.5}}}, {"quantity": "the rise of the vacuum level over the slab's inside, in eV", "methods_and_checks": [{"for": ["F"], "about": "r²SCAN+rVV10, on the lowest structures that a search on learned potentials and DFT's relaxations found. A mean or a change counts from the starting surface. RPBE, rev-vdW-DF2 and HSE06 are single points on the r²SCAN+rVV10 structures and lattice, and of those only rev-vdW-DF2 has dispersion. The cell keeps the untreated lattice, so a modified layer can be strained. Energies have no zero-point, thermal or spin–orbit terms, and none is a barrier. These values haven't been checked against measurements. A rebuilt layer's shift of levels depends on the structure that its search ended in, which all the methods share. In 76 such layers a second search moved it by a mean 22% (0.24 eV) in r²SCAN+rVV10, and by up to 2 eV, with a change of sign. It moved 78 plain overlayers' shifts by a mean 4%, and seven of those by 0.05 to 0.5 eV."}, {"for": ["Cl", "Br"], "about": "r²SCAN+rVV10, on the lowest structures that a search on learned potentials and DFT's relaxations found. A mean or a change counts from the starting surface. RPBE, rev-vdW-DF2 and HSE06 are single points on the r²SCAN+rVV10 structures and lattice, and of those only rev-vdW-DF2 has dispersion. The cell keeps the untreated lattice, so a modified layer can be strained. Energies have no zero-point, thermal or spin–orbit terms, and none is a barrier. These values haven't been checked against measurements."}], "members": [{"member": "F", "r²SCAN+rVV10": -0.58, "RPBE": -0.55, "rev-vdW-DF2": -0.53, "HSE06": -0.63}, {"member": "Cl", "r²SCAN+rVV10": -0.1, "RPBE": -0.08, "rev-vdW-DF2": -0.09, "HSE06": -0.1}, {"member": "Br", "r²SCAN+rVV10": -0.13, "RPBE": -0.11, "rev-vdW-DF2": -0.13, "HSE06": -0.12}], "agreement": {"margin": 0.03, "all methods": {"on_each_member's_sign": {"agree": 3, "disagree": 0}, "on_each_pair's_order": {"agree": 2, "disagree": 0, "too_close_to_tell": 1}}, "RPBE against r²SCAN+rVV10": {"on_each_member's_sign": {"agree": 3, "disagree": 0}, "on_each_pair's_order": {"agree": 2, "disagree": 0, "too_close_to_tell": 1}, "mean_difference": 0.0233, "mean_absolute_difference_as_percent_of_the_mean_size": 8.6, "mean_absolute_difference_in_changes_between_members_as_percent_of_their_mean_size": 2.1}, "rev-vdW-DF2 against r²SCAN+rVV10": {"on_each_member's_sign": {"agree": 3, "disagree": 0}, "on_each_pair's_order": {"agree": 2, "disagree": 0, "too_close_to_tell": 1}, "mean_difference": 0.02, "mean_absolute_difference_as_percent_of_the_mean_size": 7.4, "mean_absolute_difference_in_changes_between_members_as_percent_of_their_mean_size": 10.4}, "HSE06 against r²SCAN+rVV10": {"on_each_member's_sign": {"agree": 3, "disagree": 0}, "on_each_pair's_order": {"agree": 2, "disagree": 0, "too_close_to_tell": 1}, "mean_difference": -0.0133, "mean_absolute_difference_as_percent_of_the_mean_size": 7.4, "mean_absolute_difference_in_changes_between_members_as_percent_of_their_mean_size": 12.5}}}]}